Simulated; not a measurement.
{"material": "P6₃/mmc Hf(0001) on F-43m GaP(110)", "family": "metals on semiconductors and insulators", "design": {"substrate": "GaP", "film": "Hf", "fit": 1}, "method": "One abrupt interface between two stoichiometric slabs in vacuum, at 0 K, with the film strained to the substrate. Indices are on the axes of each space group's standard setting. Each crystal was relaxed beforehand in r²SCAN+rVV10 in VASP. The learned potential PET-MAD ranked its faces and endings, and with D3 chose the arrangement, and but for magnetic metals and some other magnets set the film's thinning and inner displacements and each slab's far face, which DFT holds as they are. r²SCAN+rVV10 in our DFT code (PAW, 480 eV, dipole correction) relaxed up to 6 Å on each side of the interface, and the same atoms of each slab alone, for up to three pairs of endings. The values are those of the pair with the highest work of separation less the cost of its two cuts, which is the potential's less what the bare slabs gain in DFT. Band edges are those of the unstrained bulk crystals in HSE06, plus any spin–orbit shift from r²SCAN in VASP, lined up by the atoms' potentials in each slab's middle, and followed to the interface along any field there.", "check_against_measurements": {"summary": "The barriers were compared with published measurements on 249 pairs, whatever face was measured and with a pair's two barriers related by its measured gap, and were 0.45 eV off for electrons and 0.53 for holes (root mean square), with the largest misses on wide gaps. Their differences between two substrates under one metal beat predicting none, though for electrons only narrowly without the gaps of over 5 eV, but those between two metals on one substrate didn't: they were 0.44 eV off against 0.38, though 70% of those measured at 0.2 eV or more had the right sign. The works were compared with those of 62 pairs, mostly from liquid drops on ceramics or glass and then raised by 28% (the median by which the solid metals' calculated surface energies exceed their liquids' measured surface tensions), and were 0.76 J/m² too high on average, most of all on nitrides, SiC and diamond, and their differences were worse than predicting none (1.04 against 0.54 J/m²). The dipole is unchecked. Where two metals' barriers were calculated to differ by 0.65 eV or more, the measured difference was typically a third of that, so a ranking of metals is the calculation's, and may not hold in real contacts. The 25 electron barriers that were calculated at 0.6 eV or less, with 1.5 eV or more for holes, were 0.5 eV too low on average. About a fifth of the library was added after this comparison: most of its magnets, ordered alloys and semimetals, every crystal of over 24 atoms, and those with Pr, Nd or a noble gas. Eleven electron barriers with those metals, seven of them Cr's, were then 0.77 eV off, or 0.43 without Cr on BN, which was 2.2 eV too low. Three more were stopped unfinished.", "properties": {"electron barrier": {"bar": "missed, with an error in a change of substrate of 0.63 eV, against a bar of 0.40 and 1.31 for predicting no change", "least_change_taken_as_resolved": "0.65 eV"}, "hole barrier": {"bar": "missed, with an error in a change of substrate of 0.80 eV, against a bar of 0.40 and 1.71 for predicting no change", "least_change_taken_as_resolved": "0.8 eV"}}, "failed": {"a barrier's change between two metals on one substrate": "an error of 0.44 eV, against a bar of 0.40 and 0.38 for predicting no change", "work of separation": "an error in a change of 1.04 J/m², against a bar of 0.45 and 0.54 for predicting no change"}}, "known_limit": "Against measurements of liquid metals on crystals with a gap, this method's works of separation did worse than predicting no change. They are those of ideal, clean faces, and can be many times the measured ones, above all on diamond, SiC and nitrides. Our DFT code often warns that a k-mesh, which is shifted off Γ, lacks the crystal's symmetry. For 107 bulk crystals with that warning, the HSE06 gaps were within 0.1 eV of VASP's. Its effect on the slabs is untested.", "warnings": ["Nothing tests how far the two crystals would react in time, or whether this interface could be grown. Other faces, endings or oxygen contents can give very different values."], "caution": "Some of these results are doubtful; see the notes after them.", "substrate": {"formula": "GaP", "space_group": "F-43m", "lattice_lengths_A": [5.434, 5.434, 5.434], "face": "(110)", "cells_in_the_ending": 1, "outer_planes_before_relaxing": "GaP, GaP at 1.9 Å", "on_the_relaxed_bare_face": "each element's outermost atom lies at a depth of 0.0 Å for P and 0.6 Å for Ga", "hse06_gap_eV": 2.21, "r2scan_rvv10_gap_without_spin_orbit_coupling_eV": 1.79, "spin_orbit_coupling_included": true, "bare_ionisation_energy_eV": 5.75, "bare_electron_affinity_eV": 3.53}, "film": {"formula": "Hf", "space_group": "P6_3/mmc", "lattice_lengths_A": [3.183, 3.183, 5.022], "face": "(0001)", "cells_in_the_ending": 1, "outer_planes_before_relaxing": "Hf, Hf at 2.5 Å", "note": "The lattice lengths are the unstrained crystal's, and the bare levels the strained film's.", "bare_work_function_eV": 4.64}, "fit": "12 cells of Hf(0001) on 5 of GaP(110), with [1-210] along [1-11], in 104.4 Å² and 160 atoms; the film is strained by +0.6% and −1.4% in the plane and +0.1% along its normal", "values": {"electron_barrier_eV": 1.08, "hole_barrier_eV": 1.13, "work_of_separation_J_per_m2": 2.86, "shortest_distance_across_A": 2.44, "interface_dipole_eV": 0.02}, "standard_errors": {}, "definitions": {"electron_barrier_eV": "The substrate's conduction edge less the Fermi level.", "hole_barrier_eV": "The Fermi level less the substrate's valence edge.", "work_of_separation_J_per_m2": "The energy to part the interface into two relaxed slabs, with the film still strained.", "shortest_distance_across_A": "The shortest distance between an atom of the substrate and one of the film.", "interface_dipole_eV": "How far joining raises the film's levels against the substrate's, from where a common vacuum level puts them."}, "search": ["the learned potential PET-MAD, with D3's dispersion, relaxed 32 placings, and has a work of separation of 2.82 J/m² for this one", "GaP ends, before relaxing and in one cell of its face, in GaP, GaP at 1.9 Å", "Hf ends, before relaxing and in one cell of its face, in Hf, Hf at 2.5 Å"], "other_endings": [], "bonding": "shortest distance across 2.44 Å (Hf–P, the film's atom first); contacts within 1.17 times their covalent radii and 0.7 Å of both atoms' shortest: Hf–P 14.4 per nm² at 2.44–3.02 Å, Hf–Ga 10.5 per nm² at 2.65–3.02 Å", "structure": {"cell_A": [[-7.685, 5.434, 0.0], [-3.843, -10.869, 0.0], [0.0, 0.0, 43.2]], "symbols": "Ga P Ga P Ga P Ga P Ga P Ga P Ga P Ga P Ga P Ga P Ga P Ga P Ga P Ga P Ga P Ga P Ga P Ga P Ga P Ga P Ga P Ga P Ga P Ga P Ga P Ga P Ga P Ga P Ga P Ga P Ga P Ga P Ga P Ga P Ga P Ga P Ga P Ga P Ga P Ga P Ga P Ga P Ga P Ga P Ga P Ga P Ga P Ga P Ga P Ga P Hf Hf Hf Hf Hf Hf Hf Hf Hf Hf Hf Hf Hf Hf Hf Hf Hf Hf Hf Hf Hf Hf Hf Hf Hf Hf Hf Hf Hf Hf Hf Hf Hf Hf Hf Hf Hf Hf Hf Hf Hf Hf Hf Hf Hf Hf Hf Hf Hf Hf Hf Hf Hf Hf Hf Hf Hf Hf Hf Hf", "substrate_atoms": 100, "positions_from_the_learned_potential_A": [[-5.77, -3.1, 7.33], [-7.69, -4.23, 6.73], [-7.69, -5.43, 8.78], [-5.77, -1.36, 8.87], [-5.76, -2.73, 10.8], [-7.69, -4.1, 10.76], [-7.69, -5.43, 12.7], [-5.76, -1.36, 12.7], [-5.76, -2.72, 14.62], [-7.69, -4.08, 14.62], [-7.69, -5.43, 16.54], [-5.76, -1.36, 16.54], [-5.76, -2.72, 18.46], [-7.69, -4.08, 18.46], [-7.65, -5.51, 20.29], [-5.74, -1.31, 20.38], [-5.82, -2.63, 22.3], [-7.63, -4.1, 22.11], [-7.48, -5.05, 24.17], [-6.12, -1.52, 24.39], [-5.77, 2.34, 7.33], [-7.69, 1.2, 6.73], [-7.69, 0.0, 8.78], [-9.61, -6.79, 8.87], [-5.76, 2.7, 10.8], [-7.69, 1.34, 10.76], [-7.69, 0.0, 12.7], [-5.76, 4.08, 12.7], [-5.76, 2.72, 14.62], [-7.69, 1.36, 14.62], [-7.69, 0.0, 16.54], [-5.76, 4.08, 16.54], [-5.76, 2.72, 18.46], [-7.69, 1.36, 18.46], [-7.69, -0.02, 20.35], [-5.75, 4.05, 20.4], [-5.73, 2.78, 22.39], [-7.68, 1.44, 22.2], [-7.95, 0.6, 24.31], [-9.41, -6.65, 24.34], [-1.93, -3.1, 7.33], [-3.85, -4.23, 6.73], [-3.84, -5.43, 8.78], [-1.92, -1.36, 8.87], [-1.92, -2.73, 10.8], [-3.84, -4.1, 10.76], [-3.84, -5.43, 12.7], [-1.92, -1.36, 12.7], [-1.92, -2.72, 14.62], [-3.84, -4.08, 14.62], [-3.84, -5.43, 16.54], [-1.92, -1.36, 16.54], [-1.92, -2.72, 18.46], [-3.84, -4.08, 18.46], [-3.85, -5.46, 20.36], [-1.95, -1.3, 20.33], [-1.92, -2.68, 22.16], [-3.86, -3.99, 22.2], [-3.32, -4.77, 24.3], [-1.94, -1.9, 24.39], [-5.77, -8.53, 7.33], [-3.85, 1.2, 6.73], [-3.84, 0.0, 8.78], [-5.77, -6.79, 8.87], [-5.76, -8.17, 10.8], [-3.84, 1.34, 10.76], [-3.84, 0.0, 12.7], [-5.76, -6.79, 12.7], [-5.76, -8.15, 14.62], [-3.84, 1.36, 14.62], [-3.84, 0.0, 16.54], [-5.76, -6.79, 16.54], [-5.76, -8.15, 18.46], [-3.84, 1.36, 18.46], [-3.85, 0.07, 20.4], [-5.75, -6.84, 20.41], [-5.73, -8.11, 22.41], [-3.83, 1.34, 22.43], [-3.86, -0.09, 24.33], [-5.63, -6.74, 24.39], [-9.61, -3.1, 7.33], [-3.85, -9.67, 6.73], [-3.84, -10.87, 8.78], [-9.61, -1.36, 8.87], [-9.61, -2.73, 10.8], [-3.84, -9.53, 10.76], [0.0, 0.0, 12.7], [-9.61, -1.36, 12.7], [-9.61, -2.72, 14.62], [-3.84, -9.51, 14.62], [0.0, 0.0, 16.54], [-9.61, -1.36, 16.54], [-9.61, -2.72, 18.46], [-3.84, -9.51, 18.46], [-7.68, 5.38, 20.3], [-9.61, -1.39, 20.48], [-9.63, -2.92, 22.31], [-3.93, -9.61, 22.2], [-3.94, -10.72, 24.23], [-9.61, -2.86, 24.68], [-1.75, -3.66, 36.47], [-2.8, -5.15, 34.04], [-1.76, -3.68, 31.48], [-2.83, -5.13, 28.97], [-1.8, -3.71, 26.38], [-9.76, -1.4, 36.47], [-3.12, -8.32, 34.04], [-9.77, -1.42, 31.48], [-3.11, -8.35, 28.9], [-9.78, -1.26, 26.51], [-10.08, -4.57, 36.47], [-7.29, 4.81, 34.04], [-10.09, -4.59, 31.48], [-7.29, 4.78, 28.93], [-10.07, -4.7, 26.4], [-6.55, 3.13, 36.47], [-7.61, 1.64, 34.04], [-6.57, 3.11, 31.48], [-7.63, 1.63, 28.95], [-6.63, 3.01, 26.36], [-6.87, -0.04, 36.47], [-7.93, -1.53, 34.04], [-6.89, -0.06, 31.48], [-7.94, -1.55, 28.94], [-6.78, -0.05, 26.57], [-7.2, -3.21, 36.47], [-8.25, -4.7, 34.04], [-7.21, -3.23, 31.48], [-8.22, -4.71, 28.9], [-7.29, -3.18, 26.32], [-7.52, -6.38, 36.47], [-4.73, 3.0, 34.04], [-7.53, -6.4, 31.48], [-4.8, 3.01, 28.97], [-7.54, -6.49, 26.43], [-3.99, 1.32, 36.47], [-5.05, -0.17, 34.04], [-4.0, 1.3, 31.48], [-5.01, -0.23, 28.98], [-3.98, 1.36, 26.68], [-4.31, -1.85, 36.47], [-5.37, -3.34, 34.04], [-4.32, -1.87, 31.48], [-5.41, -3.33, 28.89], [-4.31, -1.97, 26.3], [-4.63, -5.02, 36.47], [-5.69, -6.51, 34.04], [-4.64, -5.04, 31.48], [-5.7, -6.59, 28.91], [-4.78, -5.08, 26.5], [-4.95, -8.19, 36.47], [-2.16, 1.19, 34.04], [-4.96, -8.21, 31.48], [-2.12, 1.22, 28.98], [-4.88, -8.29, 26.29], [-1.43, -0.49, 36.47], [-2.48, -1.98, 34.04], [-1.44, -0.51, 31.48], [-2.51, -2.0, 28.92], [-1.54, -0.45, 26.5]], "relaxed_positions_A": [[-5.77, -3.1, 7.33], [-7.69, -4.23, 6.73], [-7.69, -5.43, 8.78], [-5.77, -1.36, 8.87], [-5.76, -2.73, 10.8], [-7.69, -4.1, 10.76], [-7.69, -5.43, 12.7], [-5.76, -1.36, 12.7], [-5.76, -2.72, 14.62], [-7.69, -4.08, 14.62], [-7.69, -5.43, 16.54], [-5.76, -1.36, 16.54], [-5.76, -2.72, 18.46], [-7.69, -4.08, 18.46], [-7.65, -5.51, 20.3], [-5.75, -1.32, 20.37], [-5.78, -2.67, 22.28], [-7.61, -4.12, 22.12], [-7.45, -5.07, 24.2], [-6.08, -1.66, 24.4], [-5.77, 2.34, 7.33], [-7.69, 1.2, 6.73], [-7.69, 0.0, 8.78], [-9.61, -6.79, 8.87], [-5.76, 2.7, 10.8], [-7.69, 1.34, 10.76], [-7.69, 0.0, 12.7], [-5.76, 4.08, 12.7], [-5.76, 2.72, 14.62], [-7.69, 1.36, 14.62], [-7.69, 0.0, 16.54], [-5.76, 4.08, 16.54], [-5.76, 2.72, 18.46], [-7.69, 1.36, 18.46], [-7.69, -0.02, 20.38], [-5.76, 4.08, 20.37], [-5.73, 2.84, 22.37], [-7.66, 1.46, 22.19], [-8.01, 0.69, 24.33], [-9.42, -6.61, 24.35], [-1.93, -3.1, 7.33], [-3.85, -4.23, 6.73], [-3.84, -5.43, 8.78], [-1.92, -1.36, 8.87], [-1.92, -2.73, 10.8], [-3.84, -4.1, 10.76], [-3.84, -5.43, 12.7], [-1.92, -1.36, 12.7], [-1.92, -2.72, 14.62], [-3.84, -4.08, 14.62], [-3.84, -5.43, 16.54], [-1.92, -1.36, 16.54], [-1.92, -2.72, 18.46], [-3.84, -4.08, 18.46], [-3.84, -5.46, 20.39], [-1.96, -1.29, 20.34], [-1.9, -2.64, 22.21], [-3.81, -4.0, 22.23], [-3.27, -4.74, 24.35], [-1.75, -2.06, 24.53], [-5.77, -8.53, 7.33], [-3.85, 1.2, 6.73], [-3.84, 0.0, 8.78], [-5.77, -6.79, 8.87], [-5.76, -8.17, 10.8], [-3.84, 1.34, 10.76], [-3.84, 0.0, 12.7], [-5.76, -6.79, 12.7], [-5.76, -8.15, 14.62], [-3.84, 1.36, 14.62], [-3.84, 0.0, 16.54], [-5.76, -6.79, 16.54], [-5.76, -8.15, 18.46], [-3.84, 1.36, 18.46], [-3.87, 0.08, 20.43], [-5.75, -6.86, 20.42], [-5.77, -8.13, 22.45], [-3.9, 1.36, 22.45], [-4.54, 0.22, 24.44], [-5.62, -6.79, 24.44], [-9.61, -3.1, 7.33], [-3.85, -9.67, 6.73], [-3.84, -10.87, 8.78], [-9.61, -1.36, 8.87], [-9.61, -2.73, 10.8], [-3.84, -9.53, 10.76], [0.0, 0.0, 12.7], [-9.61, -1.36, 12.7], [-9.61, -2.72, 14.62], [-3.84, -9.51, 14.62], [0.0, 0.0, 16.54], [-9.61, -1.36, 16.54], [-9.61, -2.72, 18.46], [-3.84, -9.51, 18.46], [-7.7, 5.4, 20.31], [-9.61, -1.39, 20.47], [-9.62, -2.92, 22.32], [-3.93, -9.59, 22.2], [-3.93, -10.72, 24.24], [-9.6, -2.85, 24.67], [-1.73, -3.69, 36.45], [-2.78, -5.18, 34.02], [-1.74, -3.71, 31.46], [-2.84, -5.2, 28.99], [-1.8, -3.78, 26.51], [-9.74, -1.43, 36.45], [-3.1, -8.35, 34.02], [-9.75, -1.44, 31.46], [-3.11, -8.38, 28.9], [-9.78, -1.29, 26.54], [-10.06, -4.6, 36.45], [-7.27, 4.78, 34.02], [-10.07, -4.61, 31.46], [-7.27, 4.72, 28.88], [-10.04, -4.7, 26.42], [-6.53, 3.1, 36.45], [-7.59, 1.61, 34.02], [-6.54, 3.08, 31.46], [-7.59, 1.58, 28.92], [-6.61, 2.96, 26.36], [-6.85, -0.07, 36.45], [-7.91, -1.56, 34.02], [-6.87, -0.09, 31.46], [-7.93, -1.56, 28.93], [-6.69, -0.06, 26.53], [-7.17, -3.24, 36.45], [-8.23, -4.73, 34.02], [-7.19, -3.26, 31.46], [-8.17, -4.71, 28.87], [-7.27, -3.16, 26.36], [-7.49, -6.41, 36.45], [-4.71, 2.97, 34.02], [-7.51, -6.43, 31.46], [-4.8, 3.01, 28.96], [-7.55, -6.52, 26.45], [-3.97, 1.29, 36.45], [-5.03, -0.2, 34.02], [-3.98, 1.27, 31.46], [-5.0, -0.29, 28.97], [-3.92, 1.32, 26.77], [-4.29, -1.88, 36.45], [-5.35, -3.37, 34.02], [-4.3, -1.9, 31.46], [-5.39, -3.34, 28.87], [-4.2, -1.97, 26.29], [-4.61, -5.05, 36.45], [-5.67, -6.54, 34.02], [-4.62, -5.07, 31.46], [-5.72, -6.63, 28.93], [-4.8, -5.11, 26.53], [-4.93, -8.22, 36.45], [-2.14, 1.16, 34.02], [-4.94, -8.24, 31.46], [-2.07, 1.18, 29.01], [-4.88, -8.3, 26.4], [-1.41, -0.52, 36.45], [-2.46, -2.01, 34.02], [-1.42, -0.54, 31.46], [-2.5, -2.02, 28.94], [-1.52, -0.47, 26.54]], "largest_force_eV_per_A": 0.054}, "notes_on_the_results": {"warnings": ["The joined cell has rearranged, moving an atom of P in GaP by 1.6 Å, and another search could end elsewhere.", "The crystals have begun to react or mix, and the values include that. These atoms have lost at least half of their shortest bonds to their own crystal, and are bonded to the other: 1 Ga of GaP (from P to Hf) and 1 P of GaP (from Ga to Hf)."]}, "run_times": ["structure search with the learned potential PET-MAD and D3 (160 atoms): 278 s on 16 vCPUs (Intel Xeon).", "r²SCAN+rVV10 potentials and edges of a bulk crystal in our DFT code (2 atoms): 3 s on 16 vCPUs (AMD EPYC).", "HSE06 band edges of a bulk crystal in our DFT code (2 atoms): 8 s on 16 vCPUs (Intel Xeon).", "r²SCAN+rVV10 relaxation of a slab in our DFT code, 3 runs (60 to 160 atoms): 44 to 671 s each on 16 vCPUs (AMD EPYC).", "r²SCAN+rVV10 single point of a slab in our DFT code (160 atoms): 412 s on 60 vCPUs (Intel Xeon).", "r²SCAN+rVV10 single point of a slab in our DFT code, 2 runs (60 to 100 atoms): 193 to 235 s each on 16 vCPUs (Intel Xeon)."]}